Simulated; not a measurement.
{"property": "cleavage", "host": "BaZrO3", "host_structure": "cubic perovskite", "plane": "(1 0 0)", "series": ["The cleavage of cubic perovskite BaZrO3", "The cleavage of cubic perovskite crystals on (1 0 0)"], "definition": "The work of separation is the energy to part the crystal at a cut, per unit area, and so is the sum of the two new faces' energies. The rigid one moves the two sides apart with no atom relaxed, and the traction is its slope with the opening. The cut is the one with the lowest relaxed work that was found in the plane's own cell, and the lowest work also counts any wider cell that was searched. Griffith's toughness is the stress intensity at which a sharp mode-I crack on this plane releases the lowest work, by anisotropic elasticity in plane strain. It is given as a range over the directions of the crack's front. It leaves out lattice trapping and plastic flow, so a ductile metal's real toughness is far higher. The z axis is the plane's normal, so a slab's upper face is (1 0 0).", "method": "r²SCAN in VASP 6.6.1 (a patched build), on 20 atoms that are 16.8 Å thick, in a cell of 4.21 × 4.21 Å, with about 12.5 Å of vacuum once they're apart. The learned potential PET-MAD ranked 4 cuts of the plane's own cell, and searched the lowest for other forms, in 64 relaxations from shakes and bursts of heat. It searched 2 doubled cells and the 2×2 one likewise, for reconstructions and stepped cuts, in 1270 more. r²SCAN then relaxed the starts that are listed, and every value and structure here is DFT's. No atom was added or removed, and a reconstruction of a longer period would be missed. Forms in which N or O pairs as in a molecule were left out, where there was any other. Proposed forms in which a layer peels off were left out, since in a metastable crystal they begin another phase. So were clean faces on which the search's heat or hard shakes had put an atom on another element's site, or sunk one metal below another, which takes diffusion. The slab's middle, with 5 of its atoms, was held as in the crystal. The rest was relaxed on 16 k-points, and the energy is on 32 k-points, with Gaussian smearing of 0.07 eV and, where its faces differ, a dipole correction. A relaxation had that only if the slab has a gap and its two vacuum levels differ by over 1 eV. The closed cell has the same points in the plane, and its cut was opened by lengthening its third vector. All values are from plane waves to 600 eV and the PAW datasets Ba_sv_GW, Zr_sv_GW and O_GW_new. Stresses were corrected for the basis's Pulay stress. Moments, parallel on each face, were tried on the atoms that lose bonds, in the rigid cut and in any low slab with a gap under 0.6 eV. A magnetic state is given if it's over 4 meV lower, so where moments are just setting in, a traction can be too high by a few per cent of the peak. PBEsol and r²SCAN+rVV10 repeated the key energies, and the traction at r²SCAN's peak, as single points on its structures, strained to their own lattices, but for r²SCAN+rVV10, which is on r²SCAN's. HSE06 repeated the relaxed work on the unstrained structures and 16 k-points, with r²SCAN's change to the finer mesh added. The other functionals had the starting moments of r²SCAN's magnetic states, and tried no others. Bader's charges are from critic2. Neighbours are listed out to 2.57 Å, or to 1.22 times the nearest one's distance if that is more, and gaps are those on the k-mesh. There is no spin–orbit coupling, zero-point motion or temperature.", "known_errors": "On the cases calculated so far, the main method missed its check against published measurements, most of them taken from abstracts or at second hand: Griffith's toughness was off by 31% (0.18 MPa√m) at the median of 37 measured planes of brittle crystals, and too low in 25, and the order was right in 92% of the pairs whose measurements differ by over 30%. The plane of lowest toughness was one that is seen to cleave most readily in 36 of 47 crystals. In a sample of planes, a finer k-mesh or a thicker slab moved the work by under 1%, but by 3% where a face reconstructs deeply. Single points in a second code, our DFT code, on the same structures gave most works within 2%, and all within about 4%. With dispersion a slab still attracts its images: twice the vacuum raised such functionals' works by up to 0.013 J/m², which is 3% of a layered crystal's. A harder search of the wider cells was then added wherever a wider form competes, except in metallic elements, but such a plane may have a still lower one. The traction is that of the cut of the lowest rigid work, and on the learned potential another cut's peak is over 10% lower in 4% of planes.", "doubts": ["The cut's two faces differ, and charge or a field can pass between them through so thin a slab. The work may then depend on its thickness."], "rigid_work_of_separation_J_per_m2": {"r2SCAN": 2.56, "PBEsol": 2.43, "r2SCAN+rVV10": 2.94}, "relaxed_work_of_separation_J_per_m2": {"r2SCAN": 2.33, "PBEsol": 2.18, "r2SCAN+rVV10": 2.7, "HSE06": 2.16}, "agreement_on_the_lowest_work": "The methods span 0.54 J/m², or 23% of their mean size.", "peak_traction_GPa": {"r2SCAN": 18.3, "PBEsol": 18.1, "r2SCAN+rVV10": 19.7}, "agreement_on_the_traction": "The methods span 1.6 GPa, or 9% of their mean size.", "opening_at_the_peak_r2SCAN_ang": 0.45, "Griffith_toughness_r2SCAN_MPa_sqrt_m": [0.79, 0.8], "stiffness_along_the_normal_r2SCAN_GPa": 320, "cut": {"bonds_broken_in_the_cell": "1 Zr–O of 2.10 Å, 4 Ba–O of 2.97 Å", "outermost_atoms": "1 Zr + 2 O on the upper face and 1 Ba + 1 O on the lower", "gap_between_its_atomic_planes_ang": 2.1, "bonds_broken_per_nm2": 28.3, "rigid_work_per_broken_bond_r2SCAN_eV": 0.56}, "perfect_crystal_r2SCAN": {"space_group": "Pm-3m (221)", "conventional_cell_to_which_the_indices_refer": {"a_ang": 4.205}, "gap_eV": 3.72, "atoms": [{"element": "Ba", "neighbours_ang": "12 O at 2.974", "bader_charge_e": 1.58}, {"element": "O", "neighbours_ang": "2 Zr at 2.103", "bader_charge_e": -1.41}, {"element": "Zr", "neighbours_ang": "6 O at 2.103", "bader_charge_e": 2.64}]}, "rigid_opening_r2SCAN": {"columns": ["opening_ang", "energy_J_per_m2", "traction_GPa", "gap_eV"], "rows": ["0 | 0.0 | -0.03 | 3.72", "0.15 | 0.099 | 12.0 | 3.63", "0.3 | 0.322 | 17.0 | 3.55", "0.45 | 0.589 | 18.3 | 3.48", "0.6 | 0.861 | 17.7 | 3.4", "0.8 | 1.196 | 15.6 | 3.3", "1.05 | 1.546 | 12.4 | 3.21", "1.4 | 1.907 | 8.36 | 3.13", "1.9 | 2.217 | 4.42 | 3.07", "2.6 | 2.417 | 1.69 | 2.94", "3.6 | 2.507 | 0.4 | 2.83", "apart | 2.559 | – | 2.04"]}, "starts_on_the_coarser_mesh_r2SCAN": [{"start": "the rigid cut", "work_J_per_m2": 2.33, "ended": "as the one given"}, {"start": "a shake of the best", "work_J_per_m2": 2.33}, {"start": "the potential's lowest", "cells": 2, "work_J_per_m2": 2.32}], "relaxed_slab_r2SCAN": {"slab_gap_eV": 2.84, "ionisation_energy_of_the_highest_filled_level_which_may_be_a_surface_state_eV": {"upper_face": 4.94, "lower_face": 3.27}, "outermost_atoms_of_the_upper_face": [{"element": "O", "depth_ang": 0.0, "moved_outwards_ang": -0.08, "moved_sideways_ang": 0.0, "neighbours_ang": "2 Zr at 2.103", "bader_charge_e": -1.38}, {"element": "Zr", "depth_ang": 0.03, "moved_outwards_ang": -0.12, "moved_sideways_ang": 0.0, "neighbours_ang": "1 O at 1.979, 4 O at 2.103", "bader_charge_e": 2.6}, {"element": "Ba", "depth_ang": 1.93, "moved_outwards_ang": 0.09, "moved_sideways_ang": 0.0, "neighbours_ang": "4 O at 2.851, 4 O at 2.975, 4 O at 3.050", "bader_charge_e": 1.57}, {"element": "O", "depth_ang": 2.01, "moved_outwards_ang": 0.01, "moved_sideways_ang": 0.0, "neighbours_ang": "1 Zr at 1.979, 1 Zr at 2.130", "bader_charge_e": -1.35}], "outermost_atoms_of_the_lower_face": [{"element": "O", "depth_ang": 0.0, "moved_outwards_ang": -0.02, "moved_sideways_ang": 0.0, "neighbours_ang": "1 Zr at 2.040", "bader_charge_e": -1.43}, {"element": "Ba", "depth_ang": 0.14, "moved_outwards_ang": -0.16, "moved_sideways_ang": 0.0, "neighbours_ang": "4 O at 2.850, 4 O at 2.977", "bader_charge_e": 1.57}, {"element": "Zr", "depth_ang": 2.04, "moved_outwards_ang": 0.04, "moved_sideways_ang": 0.0, "neighbours_ang": "1 O at 2.040, 4 O at 2.103, 1 O at 2.155", "bader_charge_e": 2.61}, {"element": "O", "depth_ang": 2.07, "moved_outwards_ang": 0.02, "moved_sideways_ang": 0.0, "neighbours_ang": "2 Zr at 2.103", "bader_charge_e": -1.41}], "structure": {"cell_ang": [[4.205, 0.0, 0.0], [0.0, 4.205, 0.0], [0.0, 0.0, 27.2]], "atoms_ang": ["Ba 0.000 0.000 6.412", "O -2.103 -2.103 6.269", "Zr -2.103 -2.103 8.309", "O -2.103 0.000 8.337", "O 0.000 -2.103 8.337", "Ba 0.000 0.000 10.493", "O -2.103 -2.103 10.463", "Zr -2.103 -2.103 12.558", "O -2.103 0.000 12.558", "O 0.000 -2.103 12.558", "Ba 0.000 0.000 14.661", "O -2.103 -2.103 14.661", "Zr -2.103 -2.103 16.741", "O -2.103 0.000 16.749", "O 0.000 -2.103 16.749", "Ba 0.000 0.000 18.959", "O -2.103 -2.103 18.871", "Zr -2.103 -2.103 20.850", "O -2.103 0.000 20.885", "O 0.000 -2.103 20.885"]}}, "run_times": ["r²SCAN relaxation of the crystal, in VASP (5 atoms): 113 s on 16 vCPUs (AMD EPYC).", "a search of cuts and their faces on the learned potential PET-MAD (20 atoms): 161 s on 16 vCPUs (Intel Xeon).", "r²SCAN relaxation of a slab, in VASP, 2 runs (20 atoms): 292 to 770 s each on 16 vCPUs (AMD EPYC).", "r²SCAN relaxation of a slab, from a shake, in VASP (20 atoms): 2,033 s on 16 vCPUs (Intel Xeon).", "r²SCAN single point of the closed cell, in VASP, 2 runs (20 atoms): 86 to 117 s each on 16 vCPUs (AMD EPYC).", "r²SCAN single point of a slab, in VASP, 4 runs (20 atoms): 304 to 669 s each on 16 vCPUs (AMD EPYC, Intel Xeon).", "r²SCAN single point of a partly opened cut, in VASP, 10 runs (20 atoms): 98 to 190 s each on 16 vCPUs (AMD EPYC, Intel Xeon).", "PBEsol relaxation of the crystal, in VASP (5 atoms): 33 s on 16 vCPUs (AMD EPYC).", "PBEsol single point of the closed cell, in VASP (20 atoms): 72 s on 16 vCPUs (AMD EPYC).", "PBEsol single point of a slab, in VASP, 2 runs (20 atoms): 170 to 177 s each on 16 vCPUs (AMD EPYC).", "PBEsol single point of a partly opened cut, in VASP (20 atoms): 106 s on 16 vCPUs (AMD EPYC).", "r²SCAN+rVV10 single point of the closed cell, in VASP (20 atoms): 115 s on 16 vCPUs (AMD EPYC).", "r²SCAN+rVV10 single point of a slab, in VASP, 2 runs (20 atoms): 241 to 390 s each on 16 vCPUs (AMD EPYC).", "r²SCAN+rVV10 single point of a partly opened cut, in VASP (20 atoms): 214 s on 16 vCPUs (AMD EPYC).", "HSE06 single point of the closed cell, in VASP (20 atoms): 1,639 s on 32 vCPUs (Intel Xeon).", "HSE06 single point of a slab, in VASP (20 atoms): 2,330 s on 32 vCPUs (AMD EPYC).", "a search of faces in a wider cell on the learned potential PET-MAD, 3 runs (40 to 80 atoms): 1,149 to 5,285 s each on 16 vCPUs (AMD EPYC, Intel Xeon).", "r²SCAN relaxation of a slab, in VASP, 2 runs (40 atoms): 295 to 3,541 s each on 32 vCPUs (AMD EPYC).", "r²SCAN phonons and stiffness of the unstrained crystal, in VASP (20 atoms): 229 s on 32 vCPUs (AMD EPYC)."]}